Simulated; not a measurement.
{"formula": "Li7FeN4", "space_group": "P2_1/m", "property": "orbital make-up of the electronic states", "method": {"name": "r²SCAN, with Löwdin's projections of the states", "program": "our DFT code", "known_error": "In our tests on 61 crystals, our DFT code and VASP agreed within 0.05 eV on a centre and 1 point on a share nine times in ten, but another choice of orbitals often changes a share by 10 to 60% of itself, and typically moves a centre by 0.1 eV, or by 0.3 for an early metal's d and 0.7 for a metal's p."}, "notes": ["Our DFT code projects the states on free atoms' orbitals, made orthogonal by Löwdin's method, and our own script averages over energy, so counts and shares are approximate.", "A shell's centre is the mean energy of the middle 80% of its filled states, over all its element's atoms, and its marks are the means around their 10% and 90% points. Its count includes its share of the bonds, so a formally empty shell has one too.", "What a shell has below the lowest energy that is counted, as in the 2s bands of N, O and F, is left out, so its count can be short.", "Energies are from the Fermi level, and states are counted down to −12 eV. A shell may have gaps between its marks, so its centre is a mean and needn't be a level. Weight in a distant band can pull a mark far out, and the centre too.", "Densities of states are of both spins, and are converged to about 5%, except beside narrow peaks and in dips. Those at the Fermi level are averaged over about 0.1 eV, so beside a steep edge they take in its tail.", "The rest of the states lies in shells that aren't named, such as most elements' outer s, or in no orbital, as between the atoms. Most metals' empty p shells aren't projected on, so their neighbours' counts and shares take in part of that weight.", "The remaining notes are on the crystal's structure and ground state.", "r²SCAN can give a metal moments that are too large, or that the real one lacks, and can choose the wrong order."], "caution": "The crystal's structure or ground state is in some doubt; see the notes after the results.", "structure": {"cell": {"a": 8.216, "b": 6.704, "c": 8.268, "beta": 109.34}, "sites": [["Li", "2e", 0.0011, 0.25, 0.2535], ["Li", "2e", 0.0418, 0.25, 0.7829], ["Li", "2e", 0.2954, 0.25, 0.0405], ["Li", "2e", 0.4981, 0.25, 0.7459], ["Li", "2e", 0.5333, 0.25, 0.3031], ["Li", "2e", 0.7873, 0.25, 0.5367], ["Li", "4f", 0.1194, 0.5137, 0.6251], ["Li", "4f", 0.1226, 0.0155, 0.1308], ["Li", "4f", 0.3803, 0.0041, 0.863], ["Li", "4f", 0.3815, 0.5088, 0.3713], ["Fe", "2e", 0.2494, 0.25, 0.4997], ["Fe", "2e", 0.7508, 0.25, 0.9991], ["N", "2e", 0.0292, 0.25, 0.5173], ["N", "2e", 0.2642, 0.25, 0.2758], ["N", "2e", 0.5355, 0.25, 0.0014], ["N", "2e", 0.7581, 0.25, 0.7872], ["N", "4f", 0.1472, 0.5258, 0.8963], ["N", "4f", 0.3536, 0.0153, 0.6026]], "relaxed_in": "r²SCAN", "starting_structure": "a guess, made by putting other elements into another crystal's structure, and relaxing or resizing it with learned potentials"}, "values": {"filled_shells": {"Fe 3d": {"electrons_per_atom": 6.0, "centre_eV": -4.64, "lower_mark_eV": -6.0, "upper_mark_eV": -1.5}, "N 2p": {"electrons_per_atom": 4.6, "centre_eV": -3.28, "lower_mark_eV": -5.1, "upper_mark_eV": -1.5}}, "states_at_the_fermi_level_per_eV_per_atom": 0.17, "mean_states_per_eV_per_atom_in_ranges_from_the_fermi_level": {"−1.5 to 0 eV": 0.14, "−0.3 to 0 eV": 0.22, "0 to 0.3 eV": 0.18, "0 to 1.5 eV": 0.27}, "shares_at_the_fermi_level_percent": {"N 2p": 59, "Fe 3d": 31, "the rest": 10}, "states_at_the_fermi_level_per_eV_per_atom_of_its_element": {"Fe 3d": 0.64, "N 2p": 0.31}}, "ground_state": {"method": "r²SCAN", "program": "our DFT code", "energy_above_hull_meV_per_atom": 0, "magnetic_order": "ferromagnetic"}, "notes_on_the_results": {"notes": ["Within 1.5 eV of the Fermi level the density of states, per eV and atom and averaged over about 0.1 eV, is highest (0.52) at +0.65 eV. It stays above half of that from +0.33 to +0.78 eV. Unaveraged, it is under 0.002, as in a gap or a very light band, from about −0.77 to −0.42 eV.", "The remaining notes are on the crystal's structure and ground state.", "The crystal's relaxation began in space group P4_2/nmc with 24 atoms in the primitive cell, and didn't keep that symmetry.", "The ground state's Fermi level lies about 0.4 eV above a gap of about 0.3 eV, with 4 electrons between them for every 48 atoms.", "Without a U, r²SCAN may turn an insulating nitride with moments into a metal: in our tests HSE06 opened a gap of over 0.3 eV in 12 of 40 such metals."]}, "run_times": {"this_property": ["Our DFT code, r²SCAN single point with density of states (96 atoms, 90 k-points, 400-point k-mesh for the density of states, spin-polarised): 12 min on 16 vCPUs (AMD EPYC)."]}}